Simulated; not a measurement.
{"series": "Adsorption of the methylsilanes on amorphous Si₃N₄ with 4.3 NH₂ and 4.3 NH per nm²", "what_changes": "the number of methyl groups", "about": "These values are gathered from the members' own records, and the series may have further members that aren't given here. A pair of members is compared in the methods that have both. The methods disagree on it if two put it in opposite orders, each by more than any stated margin, and it's otherwise too close to tell if one is within that margin. Signs are counted likewise. A percentage is null where the mean size is within the margin. Agreement between methods doesn't show that they're right.", "quantities": [{"quantity": "adsorption energy, in eV", "methods_and_checks": ["Plane-wave PAW DFT, with one adsorbate in a periodic slab's cell. A learned potential proposed the poses, r²SCAN+rVV10 relaxed the best, and the other functionals took its lowest structure, which they relaxed again on metals and left as it was elsewhere, so another form may be lower in them. Each value is for the lowest structure found in which the adsorbate stays whole, counted from the clean slab and the free adsorbate, and is negative for binding. A member that reacted in every start, or in effect in its lowest structure, is missing. Reactions weren't searched for and no barrier was calculated, so a member with no remark on a lower product may be only metastable too. Members can also differ in their cell, as each one's coverage shows, and unlike surfaces in their slab's thickness and in how fully they're ended."], "members": [{"member": "SiH4", "note": "0.9 per nm²; no bond to the surface; counted from a metastable form of the clean slab; its class is unchecked against measurements", "r²SCAN+rVV10": -0.37, "rev-vdW-DF2": -0.34, "RPBE-D3": -0.39, "HSE06-D3": -0.48, "ωB97M-V": -0.42}, {"member": "SiHMe3", "note": "0.9 per nm²; no bond to the surface; counted from a metastable form of the clean slab; the search also met a lower product of a reaction, at -0.71 eV in r²SCAN+rVV10; its class is unchecked against measurements", "r²SCAN+rVV10": -0.46, "rev-vdW-DF2": -0.4, "RPBE-D3": -0.49, "HSE06-D3": -0.56, "ωB97M-V": -0.51}, {"member": "SiMe4", "note": "0.9 per nm²; no bond to the surface; counted from a metastable form of the clean slab; its class is unchecked against measurements", "r²SCAN+rVV10": -0.46, "rev-vdW-DF2": -0.41, "RPBE-D3": -0.5, "HSE06-D3": -0.57, "ωB97M-V": -0.52}], "agreement": {"margin": 0.05, "all methods": {"on_each_member's_sign": {"agree": 3, "disagree": 0}, "on_each_pair's_order": {"agree": 2, "disagree": 0, "too_close_to_tell": 1}}, "rev-vdW-DF2 against r²SCAN+rVV10": {"on_each_member's_sign": {"agree": 3, "disagree": 0}, "on_each_pair's_order": {"agree": 2, "disagree": 0, "too_close_to_tell": 1}, "mean_difference": 0.0467, "mean_absolute_difference_as_percent_of_the_mean_size": 10.9, "mean_absolute_difference_in_changes_between_members_as_percent_of_their_mean_size": 33.3}, "RPBE-D3 against r²SCAN+rVV10": {"on_each_member's_sign": {"agree": 3, "disagree": 0}, "on_each_pair's_order": {"agree": 2, "disagree": 0, "too_close_to_tell": 1}, "mean_difference": -0.03, "mean_absolute_difference_as_percent_of_the_mean_size": 7.0, "mean_absolute_difference_in_changes_between_members_as_percent_of_their_mean_size": 22.2}, "HSE06-D3 against r²SCAN+rVV10": {"on_each_member's_sign": {"agree": 3, "disagree": 0}, "on_each_pair's_order": {"agree": 2, "disagree": 0, "too_close_to_tell": 1}, "mean_difference": -0.107, "mean_absolute_difference_as_percent_of_the_mean_size": 24.8, "mean_absolute_difference_in_changes_between_members_as_percent_of_their_mean_size": 11.1}, "ωB97M-V against r²SCAN+rVV10": {"on_each_member's_sign": {"agree": 3, "disagree": 0}, "on_each_pair's_order": {"agree": 2, "disagree": 0, "too_close_to_tell": 1}, "mean_difference": -0.0533, "mean_absolute_difference_as_percent_of_the_mean_size": 12.4, "mean_absolute_difference_in_changes_between_members_as_percent_of_their_mean_size": 11.1}}}]}